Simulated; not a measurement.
{"formula": "BaInNbO5", "space_group": "C2/c", "property": "band gap", "method": {"name": "HSE06, without phonons or spin–orbit coupling, but for the values that name the coupling", "program": "dft"}, "structure": {"cell": {"a": 7.225, "b": 9.796, "c": 7.72, "beta": 113.23}, "sites": [["Ba", "4e", 0, 0.3269, 0.25], ["In", "4e", 0, 0.6913, 0.25], ["Nb", "4a", 0, 0, 0], ["O", "4e", 0, 0.0469, 0.25], ["O", "8f", 0.0943, 0.1912, 0.5829], ["O", "8f", 0.2146, 0.4414, 0.9186]], "relaxed_in": "r²SCAN", "starting_structure": "a guess, made by putting other elements into a known structure and scaling its cell"}, "values": {"band_gap_eV": 4.07, "gap_type": "direct", "valence_top_at": "Γ", "conduction_bottom_at": "Γ", "least_direct_gap_eV": 4.07, "band_gap_with_spin_orbit_eV": 4.07}, "ground_state": {"method": "r²SCAN", "program": "dft", "energy_above_hull_meV_per_atom": 108, "band_gap_eV": 3.06, "magnetic_order": "none"}, "notes_on_the_results": {"notes": ["Spin–orbit coupling doesn't change the gap in r²SCAN on this structure, and so is taken not to change HSE06's."], "on_the_method": {"known_error": "In our tests on 35 oxides of early transition metals to which it gave over 4 eV, HSE06's gap was always wider than the measured one, mostly an edge of absorption, by 1.0 eV on average."}}, "run_times": {"this_property": ["HSE06 single point with band energies (16 atoms, 3×3×3 k-mesh, bands at 6 k-points): 27 s on 16 vCPUs (AMD EPYC).", "r²SCAN+SOC single point with band energies (16 atoms, 45 k-points, with a search for the band edges over many further k-points): 15 s on 16 vCPUs (AMD EPYC).", "Together these used 11 vCPU-minutes.", "Of these, the runs added for a study of the band edges with spin–orbit coupling (methods run: r²SCAN+SOC) used 4.0 vCPU-minutes.", "A calculation may also rest on runs that weren't added for it."]}}